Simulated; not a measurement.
{"property": "local vibrational modes of a defect", "host": "diamond", "formula": "C", "defect": "O on a site of C paired with Sn on a site of C", "symbol": "O_C–Sn_C", "charge": "0", "space_group_of_the_host": "Fd-3m", "series": ["Local modes of O on a site of C paired with another defect, in diamond", "Local modes of O_C–Sn_C in diamond, by charge", "Local modes of O_C–Sn_C(0) across hosts"], "method": "Every value is calculated by DFT, and not measured, in the plane-wave PAW program VASP 6.6.1, and is in the meta-GGA r²SCAN unless it's under another method's name. The cell has 96 sites, on the lattice of r²SCAN in our DFT code, with one mean-value k-point, a cutoff of 500 eV and the PAW files C_GW_new, O_GW_new and Sn_d. Each run began with a rough one in PBEsol. The form and spin that it starts from were the lowest at this charge in HSE06, in a search of many sites, shapes and spins in our DFT code, on an earlier build, in which this charge is stable for some Fermi levels. That leaves out states whose carrier spreads into the host's bands. Such a search misses a lower form in about 4% of cases. r²SCAN relaxed that start, and moved the light atom (O#1) by ±0.02 Å along three axes. The other force constants began as the perfect supercell's in r²SCAN, with guessed springs for new bonds. Those that a local mode needs were then calculated, by further moves along it, until at least 95% of it lay along calculated moves. That analysis is by our own code. To compare methods, the screened hybrid HSE06 and the GGAs PBEsol and RPBE were each set to relax the defect in that cell, and to move one light atom there along its stiffest axis. All keep that one lattice. Each method's own would change its values. There is no dispersion term, spin–orbit coupling, temperature or zero-point expansion of the lattice.", "lab_check": "For modes of heavier atoms, r²SCAN passed a check against 45 measured lines in semiconductors, with none in an oxide. It found no mode for one. Its harmonic values of the rest were 2.0% off on average and 9% at worst, and its changes between defects in one host were 8% off, with the right sign in 269 of the 270 that were over 3%. HSE06 was about 2% off, and PBEsol and RPBE 3 to 4% too low. Over both H and heavier atoms, 45 isotope shifts were 4.6% off. Most of the measured lines were read in abstracts, reviews and tables, and no mode in a gap of the host's bands was among them.", "known_error": "In 95 defects in oxides, nitrides and other crystals with wide gaps, a cell of about twice this size changed local modes by 0.5% on average and 2.6% at most, but for one that relaxed otherwise. A 2×2×2 k-mesh changed those of about 120 defects by 0.2% on average and 3% at most. Harder PAW files at 950 eV changed 115 defects' modes by 0.5% on average and 7% at most. Moving every atom changed three defects' by at most 0.2%. A mode near a band's edge can count as local in one cell and not in another, and one can be missed if it's weakly localised, above all in a gap, or if it lies mostly on a displaced neighbour. Under 1,000 cm⁻¹ HSE06's values, which come from its forces, are now and then rough. ", "definitions": "A local mode here lies outside the perfect crystal's phonon bands (over 1% above their top, or in a gap and 2.5% clear of them), and has at least 30% of its kinetic energy on the light atoms and their neighbours. The defect's other atoms may have modes of their own, which are given apart, and only where they were calculated and lie over 2% above the bands. The point group is that of the atoms within about 3 Å of the defect, to 0.05 Å. Modes that it makes degenerate are given as one, at their mean, since the cell's shape and its k-points can split them, and can lower the point group too. Wavenumbers are harmonic unless they're called anharmonic, and are for each element's commonest isotope. Whether a mode shows in infrared absorption or Raman scattering isn't calculated. A light atom's force constants and own wavenumbers are with every other atom held, along its three principal axes, and aren't lines of a spectrum. Its quartiles are those of the wavenumbers among which its kinetic energy along that axis is shared once all atoms move. Inside the host's bands these are rough, since they rest mostly on the perfect crystal's force constants, and are no sharp lines. A small v is a vacancy.", "structure_in_r²SCAN": {"shape": "One Sn lies 0.34 Å from a 4-fold site of C, with 1 O at 1.87 Å and 7 C at 1.89 to 2.57 Å. One O lies 0.70 Å from a 4-fold site of C, with 2 C at 1.39 to 1.40 Å and 1 Sn at 1.87 Å. Those two atoms are 1.87 Å apart.", "point_group": "Cs", "atoms_Å": {"O#1": "0.000 0.000 0.000", "C#2": "-0.873 0.438 0.992", "C#3": "0.997 0.425 -0.882", "Sn#4": "0.708 -1.586 0.700"}, "largest_force_left_eV/Å": 0.003}, "electrons_in_r²SCAN": {"net_spin_μB": 0, "least_gap_within_one_spin_at_the_k_point_eV": 2.96, "energies_of_other_net_spins_above_it_unrelaxed_eV": {"2 μB": 2.96}}, "top_of_the_host's_phonon_bands_in_r²SCAN": "1349 cm⁻¹, from the force constants of a perfect cell of 216 sites.", "local_modes": "In r²SCAN none was found about O#1, whose motion is shared among the host's own modes, or only weakly localised.", "light_atoms_in_r²SCAN": [{"atom": "O#1", "neighbours_Å": {"C#2": 1.393, "C#3": 1.397, "Sn#4": 1.873}, "principal_axes": [{"axis": "0.72 -0.39 -0.57", "force_constant_eV/Å²": 49.1, "own_wavenumber_cm⁻¹": 914, "quartiles_cm⁻¹": [550, 920, 1150]}, {"axis": "0.11 0.88 -0.47", "force_constant_eV/Å²": 47.4, "own_wavenumber_cm⁻¹": 898, "quartiles_cm⁻¹": [760, 900, 1020]}, {"axis": "-0.69 -0.27 -0.67", "force_constant_eV/Å²": 14.5, "own_wavenumber_cm⁻¹": 497, "quartiles_cm⁻¹": [400, 400, 470]}]}], "own_wavenumber_of_O#1_along_its_stiffest_axis": {"by_method_cm⁻¹": {"r²SCAN": 914, "HSE06": 950, "PBEsol": 899, "RPBE": 888}, "methods'_range_as_%_of_their_mean": 6.8}, "bonds_by_method_Å": {"mean from O#1 to C#2 and C#3": {"r²SCAN": 1.395, "HSE06": 1.388, "PBEsol": 1.397, "RPBE": 1.403}}, "host_crystal": {"primitive_cell_Å": ["0.0000 1.7799 -1.7799", "-1.7799 -1.7799 0.0000", "0.0000 1.7799 1.7799"], "supercell_matrices": {"96 sites": [[2, 4, 4], [0, 4, 1], [-2, 0, 3]]}}, "run_times": ["r²SCAN relaxation, force constants and local modes, in VASP, in the small cell (96 atoms): 873 s on 16 vCPUs (Intel Xeon).", "HSE06 relaxation and displacements, in VASP, in the small cell (96 atoms): 1,392 s on 16 vCPUs (AMD EPYC).", "PBEsol relaxation and displacements, in VASP, in the small cell (96 atoms): 208 s on 16 vCPUs (Intel Xeon).", "RPBE relaxation and displacements, in VASP, in the small cell (96 atoms): 185 s on 16 vCPUs (Intel Xeon).", "r²SCAN single point at another spin, in VASP, in the small cell (96 atoms): 163 s on 16 vCPUs (AMD EPYC)."]}